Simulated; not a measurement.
{"what": "One Ar atom of 50 eV hits Si(100)-(2×1), with one H on each dimer atom, at 55° from the normal, as an ion from a plasma would", "aimed_at": "point 1 of an evenly scattered sequence, travelling at 198° from the x axis", "series": "Other records change one of the energy, the projectile, the angle, the aim and the surface.", "method": "Born–Oppenheimer dynamics on r²SCAN forces from plane-wave PAW DFT in VASP, at a cutoff of 400 eV, with the PAW files Si_GW, H_GW and Ar_GW, the Γ point, Gaussian smearing of 0.08 eV and no dipole correction. Our script moved the atoms by velocity Verlet, with a varying time step. The slab was relaxed in r²SCAN, to forces of 0.04 eV/Å, and starts at rest, with no thermal or zero-point motion. The Ar arrives as a neutral atom with 50 eV far from the surface, and stands for an ion that has been neutralised on its way in. The atoms at the slab's back are on weak springs, with friction and a mass of at least 16 daltons, so that they take up the shock as a deep solid would. Atoms over 6.1 Å to the side of the first contact have a weaker friction, which takes up what would have spread sideways, unless the projectile has touched them or they're off their sites. Spin-polarised states are tried as atoms come loose. They're also tried every 70 steps while a bond is broken. From 331 fs on, up to 32 more trials come every four steps while a recoil of B, C, N, O, S, Se, Mo or W that has been torn from its bonds has no moment, or has come back with a high spin (when a lower one is tried), and up to 20 of them every ten steps while a bond is broken and there's no spin. A torn recoil counts as loose. If a trial's state is lower, and the atom or group that gains the moment is loose, that gets the difference back as motion, having been pulled back by too high a state. Otherwise the difference is lost. Whatever comes clear of the slab is taken out of the cell, and its energy is corrected for the rest of its way by calculating it and the slab apart. The run ends 60 fs after the last atom had 1 eV or was on its way out, or at a limit of time or steps. It goes on for up to 510 fs after the hardest collision while a halogen, or a projectile heavier than He, is driven in and most of the energy is potential, since it may then rebound. If a bond has changed, an atom other than H is over 2 Å from its place, or the slab has gained or lost an atom, it's then relaxed with its back held, which is a sudden quench. Any fall to another spin state that VASP made by itself, between trials, counts in the total's error.", "surface": "The slab was cut from the bulk crystal, with 7 atomic layers and an H-capped back. The lowest 2 layers and their H are held. This is the flat monohydride, whereas a wafer that was last cleaned in HF is rougher and richer in H. For this impact it was repeated sideways, to 2 times the area and thickened by 2.7 Å of its crystal. The cell is Si₁₄₄H₄₈, over 236 Å², and 13.1 Å thick. Here only 64 atoms count as its back, and the rest are free.", "known_errors": "This is one trajectory, and no yield or mean. The first collision changes smoothly with the aim and the energy, but what leaves and what damage stays can change wholly with a shift of a few tenths of an Å, as a real surface's vibrations would bring. The surface is undamaged, where one under a plasma is soon disordered. The electrons stay in their ground state, so an ion's neutralisation energy and any heating of the electrons are left out. Along the part of its path that lies no more than 1 Å outside the slab, Lindhard and Scharff's formula puts the projectile's loss to them at 3.4 eV (7% of its energy), which is only a rough guide for so slow an atom. The usual cells' sizes and frictions were tested with the learned potential NEP89 and a ZBL repulsion, on 780 impacts of Ar at 25 to 75 eV on 13 surfaces, against cells of about 800 to 1,500 atoms, which for the amorphous ones were wider but no deeper. The projectile's fate was the same in 97%, and the energy that it kept differed by a mean 0.4% of the impact's. Where either cell lost an atom off its top, both lost as many in about 70%. The counts of broken bonds differed by 28% of their mean. This sort of impact hasn't been checked against measurements.", "doubts": ["Some of these results are doubtful; see the notes after them."], "depths": "Depths count down from the host's top, which is the highest atom of its own elements in the slab at rest, outside any loose molecule, and are negative above that. Bonds are judged by distance.", "first_atoms_near_the_line_of_flight_in_r²SCAN": [{"atom": "H", "depth_Å": -1.4, "off_the_line_by_Å": 1.07, "bonded_to": "1 Si", "its_shortest_bond_Å": 1.49, "Bader_charge_e": -0.62}, {"atom": "Si", "depth_Å": 0.0, "off_the_line_by_Å": 1.85, "bonded_to": "3 Si and 1 H", "its_shortest_bond_Å": 1.49, "Bader_charge_e": 0.69}, {"atom": "Si", "depth_Å": 1.21, "off_the_line_by_Å": 1.21, "bonded_to": "4 Si", "its_shortest_bond_Å": 2.35}, {"atom": "Si", "depth_Å": 0.0, "off_the_line_by_Å": 0.95, "bonded_to": "3 Si and 1 H", "its_shortest_bond_Å": 1.49, "Bader_charge_e": 0.69}], "outcome_in_r²SCAN": "The Ar is reflected, and keeps 5.23 eV (10.5% of its energy). Knocked off the top: SiH₂. Once relaxed, atoms of the slab that have moved by over 1 Å: 3 Si and 3 H (the deepest began 1.2 Å beneath the host's top), of which 2 took a like atom's place (1 with no change of bonds, as when a group turns). The furthest move is 5.12 Å. Bonds between its remaining atoms that are broken: 6 Si–Si and 2 Si–H. New ones: 6 Si–Si and 3 Si–H (1.50 to 2.55 Å).", "the_trajectory_in_r²SCAN": {"fs": 370, "steps": 400, "the_projectile's_greatest_depth_Å": 0.35, "its_closest_approaches_Å": {"H": 1.68, "Si": 1.5}, "falls_to_a_lower_electronic_state": ["0.10 eV at 60 fs"], "what_came_clear": [{"what": "Ar", "through": "the top", "clear_after_fs": 195, "kinetic_energy_far_away_eV": 5.23, "degrees_from_the_normal": 25, "turned_by_degrees": 101, "cost_of_the_rest_of_its_way_when_taken_out_eV": 0.01}, {"what": "SiH₂", "through": "the top", "clear_after_fs": 214, "from_depths_Å": [0.0, -1.4, -1.4], "kinetic_energy_far_away_eV": 4.67, "degrees_from_the_normal": 58, "cost_of_the_rest_of_its_way_when_taken_out_eV": 0.03, "kinetic_energy_of_spinning_and_vibrating_then_eV": 0.59}], "greatest_kinetic_energy_of_one_of_the_slab's_atoms_eV": {"Si": {"in_the_trajectory": 19.2, "from_a_head-on_collision_of_two_free_atoms": 48.48}, "H": {"in_the_trajectory": 2.17, "from_a_head-on_collision_of_two_free_atoms": 4.8}}, "where_the_energy_is_at_the_end_eV": {"the_motion_of_all_that_left": 10.5, "the_motion_of_all_that_stayed": 8.93, "potential_energy": 20.21, "taken_up_by_friction": 9.95, "lost_in_changes_of_electronic_state": 0.1, "lost_by_the_total's_error": 0.31}, "some_steps": {"columns": ["fs", "the projectile's depth, Å", "its kinetic energy, eV", "its nearest atom, Å", "the slab's kinetic energy, eV", "the potential energy, eV"], "rows": [[0.8, -3.02, 50.01, "H 2.99", 0.0, -0.01], [5.0, -2.65, 49.89, "H 2.40", 0.0, 0.11], [9.2, -2.27, 49.18, "H 1.91", 0.05, 0.75], [13.5, -1.9, 47.14, "H 1.68", 0.6, 2.23], [18.2, -1.51, 44.69, "H 2.06", 2.36, 2.91], [23.1, -1.11, 42.71, "Si 2.09", 1.45, 5.8], [27.7, -0.76, 39.96, "Si 2.13", 1.31, 8.69], [32.4, -0.45, 34.92, "Si 1.80", 2.55, 12.47], [41.0, -0.08, 17.41, "Si 1.50", 12.06, 20.52], [53.2, 0.16, 10.14, "Si 2.47", 28.54, 11.26], [96.1, 0.14, 5.03, "Si 2.30", 19.56, 23.11], [134.6, -1.12, 4.58, "H 2.42", 13.44, 28.86], [184.9, -3.31, 5.23, "H 3.05", 14.9, 25.36], [225.1, null, null, null, 10.71, 22.9], [346.2, null, null, null, 9.32, 20.46]]}}, "the_hardest_collision": {"about": "The step with the greatest force on the projectile, before anything had left. Its potential energy counts from the slab at rest and the projectile far away, and is a single point in each method on r²SCAN's structures. ", "fs": 41.0, "depth_Å": -0.08, "nearest_atom": "Si", "distance_Å": 1.5, "r²SCAN_force_eV_per_Å": 39.9, "the_projectile's_kinetic_energy_eV": 17.41, "potential_energy_eV": {"r²SCAN": 20.52, "r²SCAN+rVV10": 20.33, "PBEsol": 19.24, "RPBE": 20.94}, "the_methods'_spread": "1.70 eV, which is 3% of the impact's energy"}, "afterwards": {"about": "The slab was relaxed in r²SCAN to forces of 0.06 eV/Å, which can leave a few tenths of an eV of strain. The lasting energy is that of this slab, and of each atom or group that was taken out, relaxed and at rest, over the untouched slab's and the free projectile's. The other methods' are single points on r²SCAN's structures. One k-point couples the damage to its periodic images, so each method's value includes +0.34 eV, by which a shifted 2×2 mesh changes r²SCAN's on the same structures. Each atom's places are those of its periodic image that began nearest the first contact, which needn't be the one that was pushed.", "lasting_energy_eV (negative is downhill)": {"r²SCAN": 10.05, "r²SCAN+rVV10": 10.18, "PBEsol": 9.61, "RPBE": 9.19}, "methods_on_its_sign": "they agree", "starting_places_with_no_like_atom_within_1_Å": "3 Si and 4 H", "net_moment_before_and_after_μB": [0.0, 2.0], "the_furthest_moves_of_over_1_Å": ["H from -5.71 -2.57 1.40 to -10.82 -2.98 1.44", "H from -2.99 0.15 1.40 to -4.58 0.37 -3.20", "Si from -6.08 -2.19 0.00 to -10.45 -3.28 0.03", "H from 2.44 5.58 1.40 to 4.66 7.56 -0.29", "Si from -3.37 0.52 0.00 to -2.85 -1.00 -0.38", "Si from -4.29 -1.27 -1.21 to -5.09 -0.17 -0.39"]}, "starting_structure": {"about": "36 atoms at and beneath the first contact, relaxed in r²SCAN. All places are in Cartesian Å, with x and y from the aim, and z from the host's top. The line of flight crosses x = y = 0 at z = 3.39.", "cell": [[10.872, 10.872, 0.0], [-10.872, 10.872, 0.0], [0.0, 0.0, 27.1]], "r²SCAN_gap_on_these_k-points_eV": 1.33, "atoms": ["H -2.99 0.15 1.40", "H -0.01 -2.83 1.39", "H -0.27 2.87 1.40", "H 2.71 -0.12 1.39", "H -5.71 -2.57 1.40", "H -5.44 2.60 1.39", "H -2.73 -5.55 1.39", "Si -3.37 0.52 0.00", "Si -0.65 3.24 0.00", "Si -6.08 -2.19 0.00", "Si 2.07 -4.91 0.00", "Si 0.37 -3.21 -0.01", "Si -5.07 2.23 -0.01", "Si 3.08 -0.49 -0.01", "Si -2.35 4.94 -0.01", "Si -2.35 -5.93 -0.01", "Si -1.58 1.45 -1.21", "Si -4.29 -1.27 -1.21", "Si 1.14 4.17 -1.21", "Si -4.14 4.01 -1.22", "Si 1.30 -1.42 -1.22", "Si -1.42 -4.14 -1.22", "Si -6.86 1.30 -1.22", "Si -0.14 0.02 -2.45", "Si -2.86 -2.70 -2.45", "Si 2.58 2.73 -2.45", "Si -2.85 2.73 -2.71", "Si -5.57 0.01 -2.71", "Si 2.58 -2.71 -2.71", "Si -0.14 -5.43 -2.71", "Si -1.50 -1.35 -3.84", "Si 1.22 1.37 -3.84", "Si -4.22 -4.06 -3.84", "Si -4.21 1.37 -4.03", "Si -2.82 -0.02 -5.30", "Si -0.16 -2.68 -5.29"]}, "notes_on_the_results": {"doubts": ["The run reached its limit of steps at 370 fs, so more might yet have happened."]}, "run_times": ["r²SCAN relaxation in VASP (192 atoms): 1,666 s on 32 vCPUs (AMD EPYC).", "single points of a free atom or molecule in VASP, in several spin states (r²SCAN), 2 runs (1 to 3 atoms): 32 to 77 s each on 16 vCPUs (AMD EPYC, Intel Xeon).", "a leg of a r²SCAN trajectory in VASP, 8 runs (193 atoms): 5,398 to 7,517 s each on 32 vCPUs (AMD EPYC, Intel Xeon).", "single points in VASP (r²SCAN, r²SCAN+rVV10, PBEsol, RPBE), 3 runs (189 to 193 atoms): 317 to 690 s each on 32 vCPUs (AMD EPYC, Intel Xeon).", "single points of a free atom or molecule in VASP, in several spin states (r²SCAN, r²SCAN+rVV10, PBEsol, RPBE), 2 runs (1 to 3 atoms): 54 to 98 s each on 16 vCPUs (AMD EPYC).", "r²SCAN relaxation in VASP, after an impact (189 atoms): 4,211 s on 32 vCPUs (Intel Xeon).", "r²SCAN relaxation in VASP, after an impact (3 atoms): 94 s on 4 vCPUs (AMD EPYC).", "single point in VASP (r²SCAN), 2 runs (189 to 192 atoms): 576 to 1,357 s each on 32 vCPUs (AMD EPYC, Intel Xeon).", "r²SCAN single point in VASP, with Bader's charges by critic2 (192 atoms): 299 s on 32 vCPUs (Intel Xeon)."]}